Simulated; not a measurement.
{"series": "Local modes of P_Ge–F_i(0) across hosts", "what_changes": "the host", "about": "These values are gathered from the members' own records, and the series may have further members that aren't given here. A pair of members is compared in the methods that have both. The methods disagree on it if two put it in opposite orders, each by more than any stated margin, and it's otherwise too close to tell if one is within that margin. Signs are counted likewise. A percentage is null where the mean size is within the margin. Agreement between methods doesn't show that they're right.", "quantities": [{"quantity": "the harmonic wavenumber of the highest local vibrational mode of the defect's light atoms and their neighbours, in cm⁻¹", "methods_and_checks": ["Plane-wave PAW DFT in VASP, by finite displacements, in cells of 64 to 224 sites. Each method relaxes the defect itself, on one fixed lattice. A mode counts as local only outside the host's phonon bands, so a defect with none may still vibrate faster than one whose mode lies in a gap between them. Another method's value is for the mode that is highest in r²SCAN, though it may not be that method's own highest. It's r²SCAN's value times their ratio, which may be from a smaller cell or fewer k-points. A small v is a vacancy. For modes of heavier atoms, r²SCAN passed a check against 45 measured lines in semiconductors, with none in an oxide. It found no mode for one. Its harmonic values of the rest were 2.0% off on average and 9% at worst, and its changes between defects in one host were 8% off, with the right sign in 269 of the 270 that were over 3%. HSE06 was about 2% off, and PBEsol and RPBE 3 to 4% too low."], "members": [{"member": "SiGe, ordered as zinc blende (the real alloy is random)", "note": "In r²SCAN it lies 17% above the host's phonon bands. The light atom with the largest share is F (62%), which is nearest to Si at 1.76 Å.", "r²SCAN": 485.0, "HSE06": 484.0, "PBEsol": 431.0, "RPBE": 421.0}, {"member": "germanium", "note": "In r²SCAN it lies 14% above the host's phonon bands. The light atom with the largest share is P (76%), which is nearest to Ge at 2.41 Å and Ge at 2.41 Å.", "r²SCAN": 338.0, "HSE06": 343.0, "PBEsol": 325.0, "RPBE": 334.0}], "agreement": {"margin": 10.0, "all methods": {"on_each_member's_sign": {"agree": 2, "disagree": 0}, "on_each_pair's_order": {"agree": 1, "disagree": 0}}, "HSE06 against r²SCAN": {"on_each_member's_sign": {"agree": 2, "disagree": 0}, "on_each_pair's_order": {"agree": 1, "disagree": 0}, "mean_difference": 2.0, "mean_absolute_difference_as_percent_of_the_mean_size": 0.7, "mean_absolute_difference_in_changes_between_members_as_percent_of_their_mean_size": 4.1}, "PBEsol against r²SCAN": {"on_each_member's_sign": {"agree": 2, "disagree": 0}, "on_each_pair's_order": {"agree": 1, "disagree": 0}, "mean_difference": -33.5, "mean_absolute_difference_as_percent_of_the_mean_size": 8.1, "mean_absolute_difference_in_changes_between_members_as_percent_of_their_mean_size": 27.9}, "RPBE against r²SCAN": {"on_each_member's_sign": {"agree": 2, "disagree": 0}, "on_each_pair's_order": {"agree": 1, "disagree": 0}, "mean_difference": -34.0, "mean_absolute_difference_as_percent_of_the_mean_size": 8.3, "mean_absolute_difference_in_changes_between_members_as_percent_of_their_mean_size": 40.8}}}]}